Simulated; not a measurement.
{"series": "Wet etching by H₂O₂ with HCl, as an oxidant, with 3 further water molecules: Si–GeH₃, with H or GeH₃ on the centre", "what_changes": "the number of GeH₃ groups on the centre", "about": "These values are gathered from the members' own records, and the series may have further members that aren't given here. A pair of members is compared in the methods that have both. The methods disagree on it if two put it in opposite orders, each by more than any stated margin, and it's otherwise too close to tell if one is within that margin. Signs are counted likewise. A percentage is null where the mean size is within the margin. Agreement between methods doesn't show that they're right.", "quantities": [{"quantity": "the free-energy barrier at 25 °C, in kJ/mol, as the largest rise from the separate reactants, their complex or an intermediate", "methods_and_checks": ["Each cluster is a free molecule, whose name gives the bond that breaks after a dash, or as atoms 1 and 2 of its SMILES, and one step's rate isn't a film's etch rate. The functionals' values are def2-TZVPD single points by PySCF 2.15.1, in SMD water unless another continuum is named, on B3LYP-D4's structures, which a learned potential proposed, and with B3LYP-D4's vibrations. Any CCSD(T) is Psi4 1.11's DLPNO, with MP2's correction to the basis limit and ωB97M-V's solvation. The separate reactants are the cluster alone, and the etchant with its waters, each at 1 mol/L but for water, which is pure. Every method's barrier is along the path whose top is the lowest found by ωB97M-V, though it may start from a minimum beside that path, and every method's highest free energy is on that same path, which needn't be the lowest by the other methods. These calculations missed their check against measurements. ωB97M-V's barriers are 13 kJ/mol (17%) off on average for molecules in water, and order 49 of 53 clearly different pairs rightly, but its differences are about as far off as the measured ones are large. Against films' etch rates it's 27 kJ/mol (30%) off for Si, Ge and their compounds, and 44 (54%) too low for metals' oxides. It orders only 24 of 35 clear pairs of films rightly, and wrongly makes nitride faster than silica in dilute HF, and Ge slower than Si in H₂O₂.", "In our oxidations by peroxides, ωB97M-V is on average 14 kJ/mol (about 12% of the barrier) above CCSD(T) at 100 highest saddles whose O–O is over 1.7 Å, by up to 49, but on average level with it at 292 shorter ones. So a barrier with a long O–O is probably too high, and its choice between two mechanisms with unlike O–O lengths is unreliable.", "The products' complex is the lowest oxidised form that was found, which may lie further steps beyond the last saddle.", "The etchant's parts start together, and the cost of bringing them together from a dilute bath is left out."], "members": [{"member": "SiH₃–GeH₃", "note": "Oxidation in one step. Its zero leaves out the coming together of Cl⁻, H₃O⁺ and H₂O₂ from a dilute bath, whose free energy is +42 kJ/mol by ωB97M-V at 1 mol/L, from three waters round each.", "ωB97M-V": 131.1, "PBE0-D3(BJ)": 122.0, "r²SCAN-D4": 97.5, "LC-ωPBE-D3(BJ)": 147.6, "ωB97M-V in C-PCM": 132.9}, {"member": "SiH₂(GeH₃)–GeH₃", "note": "Oxidation in one step. Its zero leaves out the coming together of Cl⁻, H₃O⁺ and H₂O₂ from a dilute bath, whose free energy is +42 kJ/mol by ωB97M-V at 1 mol/L, from three waters round each.", "ωB97M-V": 139.5, "PBE0-D3(BJ)": 121.9, "r²SCAN-D4": 86.1, "LC-ωPBE-D3(BJ)": 162.2, "ωB97M-V in C-PCM": 140.0}, {"member": "SiH(GeH₃)₂–GeH₃", "note": "Oxidation in one step. Its zero leaves out the coming together of Cl⁻, H₃O⁺ and H₂O₂ from a dilute bath, whose free energy is +42 kJ/mol by ωB97M-V at 1 mol/L, from three waters round each. Its record lists a doubt.", "ωB97M-V": 141.2, "PBE0-D3(BJ)": 133.4, "LC-ωPBE-D3(BJ)": 160.2, "ωB97M-V in C-PCM": 151.2}, {"member": "Si(GeH₃)₃–GeH₃", "note": "Oxidation in one step. Its zero leaves out the coming together of Cl⁻, H₃O⁺ and H₂O₂ from a dilute bath, whose free energy is +42 kJ/mol by ωB97M-V at 1 mol/L, from three waters round each.", "ωB97M-V": 151.3, "PBE0-D3(BJ)": 135.0, "r²SCAN-D4": 98.7, "LC-ωPBE-D3(BJ)": 178.8, "ωB97M-V in C-PCM": 156.7}]}, {"quantity": "the path's highest free energy above the separate reactants at 25 °C, in kJ/mol", "methods_and_checks": ["Each cluster is a free molecule, whose name gives the bond that breaks after a dash, or as atoms 1 and 2 of its SMILES, and one step's rate isn't a film's etch rate. The functionals' values are def2-TZVPD single points by PySCF 2.15.1, in SMD water unless another continuum is named, on B3LYP-D4's structures, which a learned potential proposed, and with B3LYP-D4's vibrations. Any CCSD(T) is Psi4 1.11's DLPNO, with MP2's correction to the basis limit and ωB97M-V's solvation. The separate reactants are the cluster alone, and the etchant with its waters, each at 1 mol/L but for water, which is pure. Every method's barrier is along the path whose top is the lowest found by ωB97M-V, though it may start from a minimum beside that path, and every method's highest free energy is on that same path, which needn't be the lowest by the other methods. These calculations missed their check against measurements. ωB97M-V's barriers are 13 kJ/mol (17%) off on average for molecules in water, and order 49 of 53 clearly different pairs rightly, but its differences are about as far off as the measured ones are large. Against films' etch rates it's 27 kJ/mol (30%) off for Si, Ge and their compounds, and 44 (54%) too low for metals' oxides. It orders only 24 of 35 clear pairs of films rightly, and wrongly makes nitride faster than silica in dilute HF, and Ge slower than Si in H₂O₂.", "In our oxidations by peroxides, ωB97M-V is on average 14 kJ/mol (about 12% of the barrier) above CCSD(T) at 100 highest saddles whose O–O is over 1.7 Å, by up to 49, but on average level with it at 292 shorter ones. So a barrier with a long O–O is probably too high, and its choice between two mechanisms with unlike O–O lengths is unreliable.", "The products' complex is the lowest oxidised form that was found, which may lie further steps beyond the last saddle.", "The etchant's parts start together, and the cost of bringing them together from a dilute bath is left out."], "members": [{"member": "SiH₃–GeH₃", "ωB97M-V": 131.1, "PBE0-D3(BJ)": 122.0, "r²SCAN-D4": 97.5, "LC-ωPBE-D3(BJ)": 147.6, "ωB97M-V in C-PCM": 132.9}, {"member": "SiH₂(GeH₃)–GeH₃", "ωB97M-V": 139.5, "PBE0-D3(BJ)": 121.9, "r²SCAN-D4": 86.1, "LC-ωPBE-D3(BJ)": 162.2, "ωB97M-V in C-PCM": 140.0}, {"member": "SiH(GeH₃)₂–GeH₃", "ωB97M-V": 141.2, "PBE0-D3(BJ)": 133.4, "LC-ωPBE-D3(BJ)": 160.2, "ωB97M-V in C-PCM": 151.2}, {"member": "Si(GeH₃)₃–GeH₃", "ωB97M-V": 151.3, "PBE0-D3(BJ)": 135.0, "r²SCAN-D4": 98.7, "LC-ωPBE-D3(BJ)": 178.8, "ωB97M-V in C-PCM": 156.7}]}]}